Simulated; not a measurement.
{"material": "R-3c RhF₃(01-12) on P2₁ HfZrO₄(001) [ferroelectric hafnia (100)]", "family": "junctions of semiconductors and insulators", "design": {"substrate": "HfZrO4 P2_1", "film": "RhF3", "fit": 1}, "method": "One abrupt interface between two stoichiometric slabs in vacuum, at 0 K, with the film strained to the substrate. Indices are on the axes of each space group's standard setting. Each crystal was relaxed beforehand in r²SCAN+rVV10 in VASP. The learned potential PET-MAD ranked its faces and endings, and with D3 chose the arrangement, and but for magnetic metals and some other magnets set the film's thinning and inner displacements and each slab's far face, which DFT holds as they are. r²SCAN+rVV10 in our DFT code (PAW, 480 eV, dipole correction) relaxed up to 6 Å on each side of the interface, and the same atoms of each slab alone, for up to three pairs of endings. The values are those of the pair with the highest work of separation less the cost of its two cuts, which is the potential's less what the bare slabs gain in DFT. Band edges are those of the unstrained bulk crystals in HSE06, plus any spin–orbit shift from r²SCAN in VASP, lined up by the atoms' potentials in each slab's middle, and followed to the interface along any field there.", "check_against_measurements": {"summary": "The valence offsets were compared with published measurements on 103 pairs, whatever face was measured, and the conduction offsets on 40, many of them derived from measured gaps. They were 0.91 and 0.93 eV off (root mean square). Half of the valence offsets were within 0.38 eV, but 19 missed by over 1 eV, and the worst by 3.9 eV. Sorted afterwards, those with a face that is said to be made neutral by a partly filled plane, or with a warning of a field, did no better than predicting no change, and those with a gap of over 6 eV were about 1.2 eV off. The work and the dipole are unchecked. About a fifth of the library was added after this comparison: most of its magnets, ordered alloys and semimetals, every crystal of over 24 atoms, and those with Pr, Nd or a noble gas.", "properties": {"valence offset": {"bar": "missed, with a mean error in a change of 0.92 eV, against a bar of 0.35 and 1.76 for predicting no change", "least_change_taken_as_resolved": "0.95 eV"}, "conduction offset": {"bar": "missed, with a mean error in a change of 0.70 eV, against a bar of 0.35 and 1.42 for predicting no change", "least_change_taken_as_resolved": "0.95 eV"}}}, "known_limit": "Our DFT code often warns that a k-mesh, which is shifted off Γ, lacks the crystal's symmetry. For 107 bulk crystals with that warning, the HSE06 gaps were within 0.1 eV of VASP's. Its effect on the slabs is untested.", "warnings": ["Under this face, HfZrO₄'s ordered cell has planes with unlike shares of Hf and Zr, where a random alloy's are alike. So its bare levels and the values belong to this ordering and ending, and needn't be the alloy's.", "HfZrO₄ is a small ordered cell, which stands for a crystal whose mixed atoms are usually disordered. Its gap and band edges may differ from a random one's by a few tenths of an eV.", "Nothing tests how far the two crystals would react in time, or whether this interface could be grown. Other faces, endings or oxygen contents can give very different values."], "caution": "Some of these results are doubtful; see the notes after them.", "substrate": {"formula": "HfZrO4", "space_group": "P2_1", "lattice_lengths_A": [5.039, 5.06, 5.247], "face": "(001)", "cells_in_the_ending": 1, "outer_planes_before_relaxing": "O, O at 0.5 Å, Hf at 1.0 Å, Hf at 1.4 Å (the cut goes through a plane of O₂, and leaves it partly filled, with O)", "on_the_relaxed_bare_face": "each element's outermost atom lies at a depth of 0.0 Å for O, 0.9 Å for Hf and 3.5 Å for Zr", "hse06_gap_eV": 5.72, "r2scan_rvv10_gap_without_spin_orbit_coupling_eV": 4.6, "spin_orbit_coupling_included": true, "bare_ionisation_energy_eV": 8.74, "bare_electron_affinity_eV": 3.02}, "film": {"formula": "RhF3", "space_group": "R-3c", "lattice_lengths_A": [4.837, 4.837, 13.542], "face": "(01-12)", "cells_in_the_ending": 1, "outer_planes_before_relaxing": "F, F₂ at 1.2 Å, Rh₂ at 1.8 Å, F₂ at 2.4 Å (the cut goes through a plane of F₂, and leaves it partly filled, with F)", "on_the_relaxed_bare_face": "each element's outermost atom lies at a depth of 0.0 Å for F and 1.7 Å for Rh", "note": "The lattice lengths are the unstrained crystal's, and the bare levels the strained film's.", "hse06_gap_eV": 3.2, "r2scan_rvv10_gap_without_spin_orbit_coupling_eV": 1.43, "spin_orbit_coupling_included": true, "bare_ionisation_energy_eV": 9.55, "bare_electron_affinity_eV": 6.35}, "fit": "1 cell of RhF₃(01-12) on 1 of HfZrO₄(001), with [2-1-10] along [100], in 25.5 Å² and 104 atoms; the film is strained by +4.2% and −4.7% in the plane and +0.4% along its normal", "values": {"valence_offset_eV": -0.08, "conduction_offset_eV": -2.6, "work_of_separation_J_per_m2": 2.31, "shortest_distance_across_A": 2.0, "interface_dipole_eV": 0.73, "alignment": "between types I and II, as the two valence edges are nearly level"}, "standard_errors": {"work_of_separation_J_per_m2": 0.01, "valence_offset_eV": 0.02, "conduction_offset_eV": 0.02, "interface_dipole_eV": 0.06}, "definitions": {"valence_offset_eV": "The film's valence edge less the substrate's.", "conduction_offset_eV": "The film's conduction edge less the substrate's.", "work_of_separation_J_per_m2": "The energy to part the interface into two relaxed slabs, with the film still strained.", "shortest_distance_across_A": "The shortest distance between an atom of the substrate and one of the film.", "interface_dipole_eV": "How far joining raises the film's levels against the substrate's, from where a common vacuum level puts them.", "standard_errors": "Rough allowances for tied endings, a field in a slab, charge in r²SCAN's bands or a semimetal's gap on the k-mesh. They aren't statistical, and leave out the method's own error."}, "search": ["the learned potential PET-MAD, with D3's dispersion, relaxed 64 placings of 2 pairs of endings, and has a work of separation of 2.25 J/m² for this one", "HfZrO₄ ends, before relaxing and in one cell of its face, in O, O at 0.5 Å, Hf at 1.0 Å, Hf at 1.4 Å (the cut goes through a plane of O₂, and leaves it partly filled, with O)", "RhF₃ ends, before relaxing and in one cell of its face, in F, F₂ at 1.2 Å, Rh₂ at 1.8 Å, F₂ at 2.4 Å (the cut goes through a plane of F₂, and leaves it partly filled, with F)", "HfZrO₄'s indices are on its ordered cell's axes, and its (001) is the (100) face of its parent ferroelectric hafnia"], "other_endings": ["in the same DFT with HfZrO₄ ending in O, O at 0.5 Å, Zr at 1.1 Å, Zr at 1.4 Å (the cut goes through a plane of O₂, and leaves it partly filled, with O), which ranks 0.02 J/m² behind: valence offset −0.12 eV, conduction offset −2.64 eV, dipole +0.86 eV and work of separation 2.28 J/m², with a bare ionisation energy of 8.58 eV for HfZrO₄ and Rh–O nearest across (its joined cell's furthest atom, of O, moved 0.44 Å; less sure, for states deep in a bare slab's gap)", "another pair of endings ties with the first, in this ranking or in the potential's alone, so its values could have come first"], "bonding": "shortest distance across 2.00 Å (Rh–O, the film's atom first); contacts within 1.17 times their covalent radii and 0.7 Å of both atoms' shortest: Rh–O 3.9 per nm² at 2.00 Å, F–Hf 11.8 per nm² at 2.22–2.37 Å", "structure": {"cell_A": [[5.039, 0.0, 0.0], [0.0, 5.06, 0.0], [0.0, 0.0, 60.48]], "symbols": "O O Zr Zr O O O O Hf Hf O O O O Zr Zr O O O O Hf Hf O O O O Zr Zr O O O O Hf Hf O O O O Zr Zr O O O O Hf Hf O O F F F Rh Rh F F F F F F Rh Rh F F F F F F Rh Rh F F F F F F Rh Rh F F F F F F Rh Rh F F F F F F Rh Rh F F F F F F Rh Rh F F F", "substrate_atoms": 48, "positions_from_the_learned_potential_A": [[5.01, 1.25, 7.38], [2.55, 3.94, 7.56], [3.82, 2.53, 8.34], [1.22, 0.05, 8.49], [2.29, 1.61, 9.19], [4.96, 3.79, 9.46], [4.92, 1.27, 9.99], [2.31, 4.19, 10.31], [1.2, 2.53, 10.92], [3.86, 0.02, 11.24], [2.83, 1.75, 11.81], [0.19, 3.79, 12.22], [0.18, 1.27, 12.54], [2.89, 4.36, 13.02], [3.86, 2.51, 13.55], [1.18, 5.04, 13.88], [2.14, 1.83, 14.42], [4.84, 3.78, 14.96], [4.83, 1.25, 15.13], [2.17, 4.34, 15.65], [1.16, 2.52, 16.18], [3.87, 5.05, 16.51], [2.86, 1.8, 17.03], [0.2, 3.78, 17.56], [0.19, 1.25, 17.73], [2.9, 4.36, 18.27], [3.86, 2.51, 18.8], [1.18, 5.04, 19.13], [2.14, 1.83, 19.66], [4.84, 3.78, 20.21], [4.83, 1.25, 20.37], [2.17, 4.34, 20.9], [1.16, 2.52, 21.42], [3.87, 5.05, 21.76], [2.86, 1.8, 22.28], [0.2, 3.78, 22.79], [0.18, 1.24, 22.99], [2.89, 4.36, 23.54], [3.86, 2.51, 24.07], [1.17, 5.05, 24.37], [2.12, 1.84, 24.85], [4.87, 3.79, 25.42], [4.88, 1.24, 25.67], [2.18, 4.29, 26.25], [1.19, 2.54, 26.72], [3.85, 0.02, 26.98], [2.83, 1.68, 27.32], [4.83, 3.58, 28.05], [2.55, 3.76, 53.1], [0.1, 4.38, 52.08], [0.87, 1.85, 52.09], [1.74, 3.5, 51.42], [4.26, 0.96, 51.43], [3.4, 2.63, 50.81], [2.57, 0.11, 50.82], [5.0, 0.74, 49.62], [0.83, 3.27, 49.62], [2.47, 1.4, 48.44], [3.29, 3.93, 48.44], [4.14, 0.54, 47.84], [1.62, 3.07, 47.83], [0.78, 4.74, 47.21], [5.0, 2.21, 47.21], [2.46, 2.86, 46.04], [3.31, 0.33, 46.05], [4.99, 3.51, 44.87], [0.78, 0.98, 44.88], [1.63, 2.64, 44.26], [4.15, 0.11, 44.26], [3.3, 1.78, 43.64], [2.48, 4.31, 43.63], [4.98, 4.96, 42.47], [0.79, 2.43, 42.47], [2.47, 0.55, 41.3], [3.3, 3.08, 41.3], [4.15, 4.74, 40.68], [1.63, 2.21, 40.68], [0.78, 3.88, 40.06], [5.0, 1.35, 40.06], [2.46, 2.0, 38.89], [3.31, 4.53, 38.9], [4.99, 2.65, 37.72], [0.78, 0.12, 37.73], [1.63, 1.78, 37.11], [4.15, 4.32, 37.11], [3.3, 0.92, 36.49], [2.48, 3.45, 36.48], [4.98, 4.1, 35.32], [0.79, 1.57, 35.32], [2.47, 4.75, 34.15], [3.3, 2.22, 34.15], [4.14, 3.89, 33.54], [1.62, 1.36, 33.53], [0.77, 3.03, 32.92], [4.98, 0.51, 32.92], [2.42, 1.13, 31.71], [3.31, 3.67, 31.77], [4.92, 1.88, 30.6], [0.72, 4.42, 30.55], [1.52, 1.04, 29.97], [4.13, 3.54, 29.92], [3.2, 0.11, 29.25], [2.33, 2.78, 29.49], [0.51, 1.04, 28.2]], "relaxed_positions_A": [[5.01, 1.25, 7.38], [2.55, 3.94, 7.56], [3.82, 2.53, 8.34], [1.22, 0.05, 8.49], [2.29, 1.61, 9.19], [4.96, 3.79, 9.46], [4.92, 1.27, 9.99], [2.31, 4.19, 10.31], [1.2, 2.53, 10.92], [3.86, 0.02, 11.24], [2.83, 1.75, 11.81], [0.19, 3.79, 12.22], [0.18, 1.27, 12.54], [2.89, 4.36, 13.02], [3.86, 2.51, 13.55], [1.18, 5.04, 13.88], [2.14, 1.83, 14.42], [4.84, 3.78, 14.96], [4.83, 1.25, 15.13], [2.17, 4.34, 15.65], [1.16, 2.52, 16.18], [3.87, 5.05, 16.51], [2.86, 1.8, 17.03], [0.2, 3.78, 17.56], [0.19, 1.25, 17.73], [2.9, 4.36, 18.27], [3.86, 2.51, 18.8], [1.18, 5.04, 19.13], [2.14, 1.83, 19.66], [4.84, 3.78, 20.21], [4.83, 1.25, 20.37], [2.17, 4.34, 20.9], [1.16, 2.52, 21.42], [3.87, 5.05, 21.76], [2.86, 1.8, 22.28], [0.2, 3.78, 22.79], [0.18, 1.24, 22.99], [2.9, 4.37, 23.55], [3.86, 2.52, 24.07], [1.18, 5.05, 24.37], [2.11, 1.85, 24.85], [4.87, 3.8, 25.42], [4.88, 1.24, 25.67], [2.18, 4.29, 26.25], [1.19, 2.54, 26.72], [3.86, 0.03, 26.97], [2.82, 1.67, 27.34], [4.85, 3.58, 28.04], [2.55, 3.75, 53.07], [0.11, 4.37, 52.05], [0.88, 1.85, 52.07], [1.75, 3.5, 51.4], [4.27, 0.95, 51.41], [3.41, 2.63, 50.78], [2.58, 0.11, 50.79], [5.0, 0.74, 49.59], [0.84, 3.27, 49.6], [2.48, 1.39, 48.42], [3.3, 3.92, 48.42], [4.15, 0.53, 47.81], [1.63, 3.06, 47.81], [0.79, 4.73, 47.19], [5.0, 2.2, 47.19], [2.47, 2.85, 46.02], [3.32, 0.32, 46.02], [5.0, 3.5, 44.85], [0.79, 0.97, 44.85], [1.63, 2.64, 44.23], [4.15, 0.11, 44.23], [3.31, 1.78, 43.62], [2.48, 4.3, 43.61], [4.99, 4.95, 42.45], [0.8, 2.42, 42.45], [2.48, 0.54, 41.27], [3.31, 3.07, 41.28], [4.15, 4.74, 40.66], [1.63, 2.21, 40.66], [0.79, 3.88, 40.04], [5.0, 1.34, 40.04], [2.47, 2.0, 38.87], [3.32, 4.52, 38.87], [5.0, 2.64, 37.7], [0.79, 0.11, 37.7], [1.63, 1.78, 37.08], [4.15, 4.31, 37.08], [3.31, 0.92, 36.47], [2.48, 3.44, 36.46], [4.99, 4.1, 35.3], [0.8, 1.56, 35.3], [2.48, 4.75, 34.12], [3.31, 2.22, 34.13], [4.15, 3.89, 33.52], [1.63, 1.36, 33.51], [0.79, 3.03, 32.9], [4.99, 0.5, 32.91], [2.44, 1.12, 31.7], [3.31, 3.66, 31.76], [4.93, 1.87, 30.61], [0.72, 4.41, 30.55], [1.52, 1.03, 29.96], [4.13, 3.53, 29.91], [3.21, 0.1, 29.25], [2.33, 2.78, 29.49], [0.5, 1.04, 28.21]], "largest_force_eV_per_A": 0.06}, "notes_on_the_results": {"warnings": ["HfZrO₄'s bare levels, and so the dipole, are those of its partly filled plane, and may be far from a real surface's. So may the line-up, where the crystals hardly bond.", "Alone, the slab of RhF₃ has states deep in its gap, as a face that isn't fully reconstructed does. Its bare levels, the dipole and the work may therefore be far from a real surface's, and so may the line-up where the crystals hardly bond."]}, "run_times": ["structure search with the learned potential PET-MAD and D3 (104 atoms): 250 s on 16 vCPUs (Intel Xeon).", "r²SCAN+rVV10 potentials and edges of a bulk crystal in our DFT code, 2 runs (8 to 12 atoms): 4 to 9 s each on 16 vCPUs (AMD EPYC).", "HSE06 band edges of a bulk crystal in our DFT code, 2 runs (8 to 12 atoms): 6 to 15 s each on 16 vCPUs (AMD EPYC, Intel Xeon).", "r²SCAN+rVV10 relaxation of a slab in our DFT code, 5 runs (48 to 104 atoms): 64 to 418 s each on 16 vCPUs (Intel Xeon).", "r²SCAN+rVV10 single point of a slab in our DFT code, 5 runs (48 to 104 atoms): 34 to 144 s each on 16 vCPUs (AMD EPYC, Intel Xeon)."]}